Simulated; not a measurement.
{"material": "Cmcm CaTi₂O₄(010) on P2₁/c SrBiO₃(011)", "family": "metals on semiconductors and insulators", "design": {"substrate": "SrBiO3", "film": "CaTi2O4", "fit": 1}, "method": "One abrupt interface between two stoichiometric slabs in vacuum, at 0 K, with the film strained to the substrate. Indices are on the axes of each space group's standard setting. Each crystal was relaxed beforehand in r²SCAN+rVV10 in VASP. The learned potential PET-MAD ranked its faces and endings, and with D3 chose the arrangement, and but for magnetic metals and some other magnets set the film's thinning and inner displacements and each slab's far face, which DFT holds as they are. r²SCAN+rVV10 in our DFT code (PAW, 480 eV, dipole correction) relaxed up to 6 Å on each side of the interface, and the same atoms of each slab alone, for up to three pairs of endings. The values are those of the pair with the highest work of separation less the cost of its two cuts, which is the potential's less what the bare slabs gain in DFT. Band edges are those of the unstrained bulk crystals in HSE06, plus any spin–orbit shift from r²SCAN in VASP, lined up by the atoms' potentials in each slab's middle, and followed to the interface along any field there.", "check_against_measurements": {"summary": "The barriers were compared with published measurements on 249 pairs, whatever face was measured and with a pair's two barriers related by its measured gap, and were 0.45 eV off for electrons and 0.53 for holes (root mean square), with the largest misses on wide gaps. Their differences between two substrates under one metal beat predicting none, though for electrons only narrowly without the gaps of over 5 eV, but those between two metals on one substrate didn't: they were 0.44 eV off against 0.38, though 70% of those measured at 0.2 eV or more had the right sign. The works were compared with those of 62 pairs, mostly from liquid drops on ceramics or glass and then raised by 28% (the median by which the solid metals' calculated surface energies exceed their liquids' measured surface tensions), and were 0.76 J/m² too high on average, most of all on nitrides, SiC and diamond, and their differences were worse than predicting none (1.04 against 0.54 J/m²). The dipole is unchecked. Where two metals' barriers were calculated to differ by 0.65 eV or more, the measured difference was typically a third of that, so a ranking of metals is the calculation's, and may not hold in real contacts. The 25 electron barriers that were calculated at 0.6 eV or less, with 1.5 eV or more for holes, were 0.5 eV too low on average. About a fifth of the library was added after this comparison: most of its magnets, ordered alloys and semimetals, every crystal of over 24 atoms, and those with Pr, Nd or a noble gas. Eleven electron barriers with those metals, seven of them Cr's, were then 0.77 eV off, or 0.43 without Cr on BN, which was 2.2 eV too low. Three more were stopped unfinished.", "properties": {"electron barrier": {"bar": "missed, with an error in a change of substrate of 0.63 eV, against a bar of 0.40 and 1.31 for predicting no change", "least_change_taken_as_resolved": "0.65 eV"}, "hole barrier": {"bar": "missed, with an error in a change of substrate of 0.80 eV, against a bar of 0.40 and 1.71 for predicting no change", "least_change_taken_as_resolved": "0.8 eV"}}, "failed": {"a barrier's change between two metals on one substrate": "an error of 0.44 eV, against a bar of 0.40 and 0.38 for predicting no change", "work of separation": "an error in a change of 1.04 J/m², against a bar of 0.45 and 0.54 for predicting no change"}}, "known_limit": "Against measurements of liquid metals on crystals with a gap, this method's works of separation did worse than predicting no change. They are those of ideal, clean faces, and can be many times the measured ones, above all on diamond, SiC and nitrides.", "warnings": ["Spin–orbit coupling may close or invert SrBiO₃'s gap, which these edges don't allow for, so they may be out by a few tenths of an eV.", "Nothing tests how far the two crystals would react in time, or whether this interface could be grown. Other faces, endings or oxygen contents can give very different values."], "caution": "Some of these results are doubtful; see the notes after them.", "substrate": {"formula": "SrBiO3", "space_group": "P2_1/c", "lattice_lengths_A": [5.937, 6.121, 10.35], "face": "(011)", "cells_in_the_ending": 1, "outer_planes_before_relaxing": "Bi, SrO at 0.9 Å, O₃ at 1.2 Å, SrO₂ at 1.6 Å (the cut goes through a plane of Bi₂, and leaves it partly filled, with Bi)", "on_the_relaxed_bare_face": "each element's outermost atom lies at a depth of 0.0 Å for Bi, 0.6 Å for O and 0.9 Å for Sr", "hse06_gap_eV": 1.09, "r2scan_rvv10_gap_without_spin_orbit_coupling_eV": 0.68, "spin_orbit_coupling_included": true, "bare_ionisation_energy_eV": 4.19, "bare_electron_affinity_eV": 3.1}, "film": {"formula": "CaTi2O4", "space_group": "Cmcm", "lattice_lengths_A": [3.07, 9.7, 10.027], "face": "(010)", "cells_in_the_ending": 1, "outer_planes_before_relaxing": "O₂, CaTi₂ at 1.1 Å, O at 1.7 Å, O₂ at 2.3 Å", "on_the_relaxed_bare_face": "each element's outermost atom lies at a depth of 0.0 Å for O, 0.6 Å for Ca and 1.0 Å for Ti", "note": "The lattice lengths are the unstrained crystal's, and the bare levels the strained film's.", "bare_work_function_eV": 3.3}, "fit": "2 cells of CaTi₂O₄(010) on 1 of SrBiO₃(011), with [100] along [100], in 62.1 Å² and 184 atoms; the film is strained by +4.3% and −3.3% in the plane and −0.3% along its normal", "values": {"electron_barrier_eV": 0.6, "hole_barrier_eV": 0.49, "work_of_separation_J_per_m2": 3.28, "shortest_distance_across_A": 1.86, "interface_dipole_eV": -0.4}, "standard_errors": {"work_of_separation_J_per_m2": 0.18, "electron_barrier_eV": 0.03, "hole_barrier_eV": 0.03, "interface_dipole_eV": 0.32}, "definitions": {"electron_barrier_eV": "The substrate's conduction edge less the Fermi level.", "hole_barrier_eV": "The Fermi level less the substrate's valence edge.", "work_of_separation_J_per_m2": "The energy to part the interface into two relaxed slabs, with the film still strained.", "shortest_distance_across_A": "The shortest distance between an atom of the substrate and one of the film.", "interface_dipole_eV": "How far joining raises the film's levels against the substrate's, from where a common vacuum level puts them.", "standard_errors": "Rough allowances for tied endings, a field in a slab, charge in r²SCAN's bands or a semimetal's gap on the k-mesh. They aren't statistical, and leave out the method's own error."}, "search": ["the learned potential PET-MAD, with D3's dispersion, relaxed 32 placings of 3 pairs of endings, and has a work of separation of 3.28 J/m² for this one", "SrBiO₃ ends, before relaxing and in one cell of its face, in Bi, SrO at 0.9 Å, O₃ at 1.2 Å, SrO₂ at 1.6 Å (the cut goes through a plane of Bi₂, and leaves it partly filled, with Bi)", "CaTi₂O₄ ends, before relaxing and in one cell of its face, in O₂, CaTi₂ at 1.1 Å, O at 1.7 Å, O₂ at 2.3 Å"], "other_endings": ["in the same DFT with CaTi₂O₄ ending in O, O at 0.6 Å, CaTi₂ at 1.2 Å, O₂ at 2.3 Å (the cut goes through a plane of O₂, and leaves it partly filled, with O), which ranks 0.11 J/m² behind: electron barrier 0.67 eV, hole barrier 0.42 eV, dipole +0.23 eV and work of separation 2.93 J/m², with a bare work function of 4.00 eV for CaTi₂O₄ and Ti–O nearest across (its joined cell's furthest atom, of O, moved 4.13 Å; less sure, for a rearranged joined cell and the start of a reaction or of mixing)", "another pair of endings ties with the first, in this ranking or in the potential's alone, so its values could have come first"], "bonding": "shortest distance across 1.86 Å (Ti–O, the film's atom first); contacts within 1.17 times their covalent radii and 0.7 Å of both atoms' shortest: Ti–O 6.4 per nm² at 1.86–2.03 Å, Ca–O 6.4 per nm² at 2.17–2.56 Å, O–Sr 3.2 per nm² at 2.58–2.63 Å, Ti–Bi 3.2 per nm² at 2.98–3.02 Å", "structure": {"cell_A": [[5.937, 0.0, 0.0], [-0.0, 10.457, 0.0], [0.0, 0.0, 53.76]], "symbols": "Bi O Sr O O O Sr O O Bi Bi O O Sr O O O Sr O Bi Bi O Sr O O O Sr O O Bi Bi O O Sr O O O Sr O Bi Bi O Sr O O O Sr O O Bi Bi O O Sr O O O Sr O Bi Bi O Sr O O O Sr O O Bi Bi O O Sr O O O Sr O Bi Bi O Sr O O O Sr O O Bi Bi O O Sr O O O Sr O Bi O O Ti Ti Ca O O O O Ca Ti Ti O O O O Ti Ti Ca O O O O Ca Ti Ti O O O O Ti Ti Ca O O O O Ca Ti Ti O O O O Ti Ti Ca O O O O Ca Ti Ti O O O O Ti Ti Ca O O O O Ca Ti Ti O O O O Ti Ti Ca O O O O Ca Ti Ti O O", "substrate_atoms": 100, "positions_from_the_learned_potential_A": [[2.87, 5.61, 7.11], [4.18, 4.19, 7.82], [3.03, 1.82, 8.15], [3.54, 7.27, 8.12], [1.29, 9.56, 8.35], [4.26, 10.22, 8.34], [5.91, 7.58, 8.6], [0.68, 2.35, 8.34], [1.33, 5.38, 8.5], [2.96, 9.07, 9.38], [5.84, 3.9, 9.37], [4.31, 2.64, 10.12], [5.21, 5.64, 10.3], [5.9, 0.49, 10.1], [1.85, 7.75, 10.62], [4.66, 8.67, 10.63], [2.43, 0.22, 10.73], [2.8, 5.45, 10.88], [1.18, 3.47, 11.01], [3.0, 2.06, 11.87], [5.91, 7.31, 11.93], [4.83, 0.92, 12.63], [3.05, 9.22, 12.86], [3.58, 4.03, 12.96], [1.25, 5.85, 13.14], [4.08, 6.94, 13.21], [0.08, 3.62, 13.36], [0.62, 8.96, 13.37], [1.72, 1.33, 13.65], [2.97, 5.52, 14.34], [0.0, 0.29, 14.34], [4.22, 9.71, 15.04], [5.32, 2.08, 15.32], [5.86, 7.41, 15.33], [1.86, 4.09, 15.48], [4.69, 5.19, 15.55], [2.35, 7.01, 15.73], [2.89, 1.82, 15.83], [1.11, 10.12, 16.05], [2.97, 8.96, 16.83], [0.0, 3.73, 16.83], [4.83, 7.8, 17.6], [3.05, 5.63, 17.82], [3.58, 0.45, 17.92], [1.25, 2.27, 18.1], [4.08, 3.36, 18.17], [0.08, 0.04, 18.32], [0.62, 5.38, 18.33], [1.72, 8.2, 18.61], [2.97, 1.94, 19.31], [-0.0, 7.16, 19.31], [4.22, 6.13, 20.0], [5.32, 8.95, 20.28], [5.86, 3.83, 20.29], [1.86, 0.51, 20.44], [4.69, 1.61, 20.51], [2.35, 3.42, 20.7], [2.89, 8.7, 20.8], [1.11, 6.53, 21.02], [2.97, 5.37, 21.79], [0.0, 0.15, 21.79], [4.83, 4.21, 22.56], [3.05, 2.05, 22.78], [3.58, 7.32, 22.88], [1.25, 9.14, 23.07], [4.08, 10.24, 23.13], [0.08, 6.92, 23.28], [0.62, 1.8, 23.3], [1.72, 4.62, 23.58], [2.97, 8.81, 24.27], [-0.0, 3.58, 24.27], [4.22, 2.54, 24.96], [5.32, 5.37, 25.24], [5.86, 0.25, 25.26], [1.86, 7.39, 25.41], [4.69, 8.48, 25.47], [2.35, 10.3, 25.66], [2.89, 5.11, 25.76], [1.11, 2.95, 25.98], [2.97, 1.72, 26.77], [5.87, 7.01, 26.76], [4.83, 0.8, 27.64], [3.02, 8.96, 27.8], [3.46, 3.8, 27.82], [1.03, 5.61, 28.39], [4.05, 6.67, 28.1], [5.94, 3.27, 28.12], [0.55, 8.68, 28.31], [1.91, 0.84, 28.52], [2.91, 5.14, 29.3], [0.05, 10.37, 29.43], [4.08, 9.2, 30.09], [4.64, 3.5, 30.34], [5.71, 7.18, 30.12], [1.59, 3.37, 30.2], [0.21, 5.74, 32.37], [3.1, 6.01, 32.41], [3.16, 1.47, 30.49], [0.96, 9.07, 31.15], [0.2, 3.5, 31.69], [1.67, 2.46, 46.65], [1.67, 5.91, 46.65], [1.68, 7.37, 45.66], [1.68, 1.0, 45.66], [3.16, 4.18, 46.06], [1.68, 9.42, 45.36], [0.19, 6.91, 44.48], [0.19, 1.47, 44.48], [1.68, 4.19, 44.04], [0.19, 9.41, 43.47], [1.68, 6.06, 43.38], [1.68, 2.31, 43.38], [1.68, 0.47, 42.37], [1.68, 7.89, 42.37], [0.19, 2.68, 41.96], [0.19, 5.69, 41.96], [0.19, 7.49, 40.97], [0.19, 0.88, 40.97], [1.68, 4.18, 40.96], [3.16, 9.41, 40.39], [1.68, 6.8, 39.77], [1.68, 1.57, 39.77], [0.19, 4.18, 39.15], [1.68, 9.41, 38.59], [0.2, 6.1, 38.57], [0.19, 2.26, 38.57], [3.17, 0.48, 37.67], [3.17, 7.84, 37.52], [1.67, 2.66, 37.19], [1.68, 5.71, 37.21], [1.67, 7.55, 35.95], [1.68, 0.77, 36.25], [3.18, 4.26, 36.1], [1.65, 9.46, 35.9], [0.09, 6.44, 35.09], [0.2, 1.42, 35.04], [1.68, 4.13, 34.35], [0.24, 9.72, 33.13], [1.69, 6.1, 33.62], [1.67, 2.24, 34.02], [1.77, 1.26, 32.59], [1.66, 7.91, 33.82], [4.64, 2.46, 46.65], [4.64, 5.91, 46.65], [4.64, 7.37, 45.66], [4.64, 1.0, 45.66], [0.19, 4.18, 46.06], [4.65, 9.42, 45.36], [3.16, 6.91, 44.48], [3.16, 1.47, 44.48], [4.64, 4.19, 44.04], [3.16, 9.41, 43.47], [4.65, 6.06, 43.38], [4.64, 2.31, 43.38], [4.65, 0.47, 42.37], [4.64, 7.89, 42.37], [3.16, 2.68, 41.96], [3.16, 5.69, 41.96], [3.16, 7.49, 40.97], [3.16, 0.88, 40.97], [4.65, 4.18, 40.96], [0.19, 9.41, 40.39], [4.65, 6.8, 39.77], [4.64, 1.57, 39.77], [3.16, 4.18, 39.15], [4.65, 9.41, 38.59], [3.16, 6.1, 38.57], [3.16, 2.26, 38.57], [0.18, 0.48, 37.67], [0.19, 7.83, 37.53], [4.65, 2.63, 37.18], [4.64, 5.68, 37.27], [4.65, 7.5, 36.14], [4.64, 0.72, 36.23], [0.18, 4.28, 36.1], [4.68, 9.36, 35.81], [3.26, 6.45, 35.09], [3.15, 1.53, 35.1], [4.62, 3.97, 34.29], [2.95, 8.48, 31.81], [4.63, 6.28, 33.54], [4.65, 2.14, 33.99], [4.72, 1.15, 32.54], [4.73, 7.96, 33.16]], "relaxed_positions_A": [[2.87, 5.61, 7.11], [4.18, 4.19, 7.82], [3.03, 1.82, 8.15], [3.54, 7.27, 8.12], [1.29, 9.56, 8.35], [4.26, 10.22, 8.34], [5.91, 7.58, 8.6], [0.68, 2.35, 8.34], [1.33, 5.38, 8.5], [2.96, 9.07, 9.38], [5.84, 3.9, 9.37], [4.31, 2.64, 10.12], [5.21, 5.64, 10.3], [5.9, 0.49, 10.1], [1.85, 7.75, 10.62], [4.66, 8.67, 10.63], [2.43, 0.22, 10.73], [2.8, 5.45, 10.88], [1.18, 3.47, 11.01], [3.0, 2.06, 11.87], [5.91, 7.31, 11.93], [4.83, 0.92, 12.63], [3.05, 9.22, 12.86], [3.58, 4.03, 12.96], [1.25, 5.85, 13.14], [4.08, 6.94, 13.21], [0.08, 3.62, 13.36], [0.62, 8.96, 13.37], [1.72, 1.33, 13.65], [2.97, 5.52, 14.34], [0.0, 0.29, 14.34], [4.22, 9.71, 15.04], [5.32, 2.08, 15.32], [5.86, 7.41, 15.33], [1.86, 4.09, 15.48], [4.69, 5.19, 15.55], [2.35, 7.01, 15.73], [2.89, 1.82, 15.83], [1.11, 10.12, 16.05], [2.97, 8.96, 16.83], [0.0, 3.73, 16.83], [4.83, 7.8, 17.6], [3.05, 5.63, 17.82], [3.58, 0.45, 17.92], [1.25, 2.27, 18.1], [4.08, 3.36, 18.17], [0.08, 0.04, 18.32], [0.62, 5.38, 18.33], [1.72, 8.2, 18.61], [2.97, 1.94, 19.31], [0.0, 7.16, 19.31], [4.22, 6.13, 20.0], [5.32, 8.95, 20.28], [5.86, 3.83, 20.29], [1.86, 0.51, 20.44], [4.69, 1.61, 20.51], [2.35, 3.42, 20.7], [2.89, 8.7, 20.8], [1.11, 6.53, 21.02], [2.97, 5.37, 21.79], [0.0, 0.15, 21.79], [4.83, 4.21, 22.56], [3.05, 2.05, 22.78], [3.58, 7.32, 22.88], [1.25, 9.14, 23.07], [4.08, 10.24, 23.13], [0.08, 6.92, 23.28], [0.62, 1.8, 23.3], [1.72, 4.62, 23.58], [2.97, 8.81, 24.27], [0.0, 3.58, 24.27], [4.22, 2.54, 24.96], [5.32, 5.37, 25.24], [5.86, 0.25, 25.26], [1.86, 7.39, 25.41], [4.69, 8.48, 25.47], [2.35, 10.3, 25.66], [2.89, 5.11, 25.76], [1.11, 2.95, 25.98], [2.96, 1.72, 26.76], [5.87, 7.02, 26.75], [4.83, 0.8, 27.65], [3.02, 8.96, 27.8], [3.43, 3.79, 27.86], [1.01, 5.6, 28.41], [4.02, 6.65, 28.05], [5.92, 3.29, 28.11], [0.53, 8.67, 28.3], [1.92, 0.78, 28.51], [2.89, 5.18, 29.3], [0.06, 10.37, 29.42], [4.09, 9.18, 30.1], [4.65, 3.51, 30.38], [5.69, 7.17, 30.11], [1.59, 3.36, 30.22], [0.21, 5.69, 32.37], [3.1, 6.01, 32.41], [3.19, 1.45, 30.42], [0.98, 9.01, 31.15], [0.21, 3.49, 31.69], [1.68, 2.46, 46.64], [1.68, 5.91, 46.64], [1.68, 7.36, 45.65], [1.68, 1.0, 45.64], [3.16, 4.18, 46.04], [1.68, 9.41, 45.35], [0.19, 6.9, 44.47], [0.2, 1.46, 44.47], [1.68, 4.18, 44.03], [0.2, 9.41, 43.46], [1.68, 6.06, 43.37], [1.68, 2.31, 43.37], [1.68, 0.47, 42.36], [1.68, 7.89, 42.36], [0.2, 2.68, 41.95], [0.2, 5.69, 41.95], [0.2, 7.49, 40.96], [0.2, 0.87, 40.96], [1.68, 4.18, 40.94], [3.17, 9.41, 40.38], [1.68, 6.79, 39.76], [1.68, 1.57, 39.76], [0.2, 4.18, 39.14], [1.68, 9.41, 38.57], [0.2, 6.1, 38.56], [0.19, 2.26, 38.56], [3.17, 0.47, 37.64], [3.17, 7.85, 37.51], [1.67, 2.65, 37.19], [1.68, 5.71, 37.22], [1.67, 7.52, 35.93], [1.69, 0.76, 36.24], [3.18, 4.24, 36.12], [1.66, 9.49, 35.86], [0.11, 6.41, 35.11], [0.2, 1.48, 35.02], [1.7, 4.13, 34.36], [0.24, 9.69, 33.09], [1.68, 6.09, 33.62], [1.69, 2.24, 33.96], [1.8, 1.2, 32.58], [1.66, 7.92, 33.85], [4.65, 2.46, 46.64], [4.64, 5.91, 46.64], [4.65, 7.36, 45.65], [4.65, 1.0, 45.64], [0.19, 4.18, 46.04], [4.65, 9.41, 45.35], [3.16, 6.9, 44.47], [3.16, 1.46, 44.47], [4.65, 4.18, 44.03], [3.17, 9.41, 43.46], [4.65, 6.06, 43.37], [4.65, 2.31, 43.37], [4.65, 0.47, 42.36], [4.65, 7.89, 42.36], [3.17, 2.68, 41.95], [3.17, 5.69, 41.95], [3.16, 7.49, 40.96], [3.17, 0.87, 40.96], [4.65, 4.18, 40.94], [0.2, 9.41, 40.38], [4.65, 6.79, 39.76], [4.65, 1.57, 39.76], [3.17, 4.18, 39.14], [4.65, 9.41, 38.57], [3.17, 6.1, 38.56], [3.16, 2.26, 38.56], [0.19, 0.48, 37.64], [0.2, 7.85, 37.52], [4.66, 2.63, 37.18], [4.65, 5.68, 37.26], [4.67, 7.5, 36.11], [4.64, 0.73, 36.22], [0.18, 4.26, 36.11], [4.67, 9.41, 35.78], [3.24, 6.43, 35.11], [3.16, 1.57, 35.09], [4.62, 4.02, 34.31], [2.97, 8.5, 31.85], [4.61, 6.23, 33.58], [4.65, 2.17, 33.95], [4.69, 1.11, 32.55], [4.72, 7.94, 33.25]], "largest_force_eV_per_A": 0.032}, "notes_on_the_results": {"warnings": ["SrBiO₃'s bare levels, and so the dipole, are those of its partly filled plane, and may be far from a real surface's. So may the line-up, where the crystals hardly bond.", "The joined cell has rearranged, moving an atom of O in SrBiO₃ by 2.5 Å and an atom of Ca in CaTi₂O₄ by 2.1 Å, and another search could end elsewhere.", "The crystals have begun to react or mix, and the values include that. These atoms have lost at least half of their shortest bonds to their own crystal, and are bonded to the other: 2 O of SrBiO₃ (from Bi to Ti) and 1 Ca of CaTi₂O₄ (from O to O)."]}, "run_times": ["structure search with the learned potential PET-MAD and D3 (184 atoms): 665 s on 16 vCPUs (AMD EPYC).", "r²SCAN+rVV10 potentials and edges of a bulk crystal in our DFT code (20 atoms): 9 s on 16 vCPUs (AMD EPYC).", "HSE06 band edges of a bulk crystal in our DFT code (20 atoms): 9 s on 60 vCPUs (AMD EPYC).", "r²SCAN+rVV10 relaxation of a slab in our DFT code, 5 runs (84 to 184 atoms): 87 to 1,603 s each on 16 vCPUs (AMD EPYC, Intel Xeon).", "r²SCAN+rVV10 single point of a slab in our DFT code, 2 runs (184 atoms): 388 to 415 s each on 60 vCPUs (AMD EPYC, Intel Xeon).", "r²SCAN+rVV10 single point of a slab in our DFT code, 3 runs (84 to 100 atoms): 113 to 179 s each on 16 vCPUs (Intel Xeon)."]}